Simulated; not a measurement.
{"material": "CaNi2Si", "structure_type": "space group P6_3/mmc", "space_group": "P6_3/mmc (194)", "method": "Plane-wave PAW DFT, on a perfect, fully ordered crystal. r²SCAN, PBEsol and RPBE each relaxed it at 0 K within its space group, and searched its primitive cell for a lower electronic or magnetic state. Each keeps its own lattice. The main method is r²SCAN, whose lattice and moments any further method takes, with no such search. Spin–orbit coupling is left out unless it's named. The values are thermal means at 295 K over the interpolated bands' Fermi surface, of both spins. ρλ is the resistivity times the mean free path if every state has the same path, and at equal specularity and reflection a lower one usually means that walls and grain boundaries cost less. Its mean is that of the mean conductivity. The ballistic conductance is per area of the named plane. Sheets are counted in the double-zone scheme where the space group sticks bands together. A separate HSE06 run did search for a lower state, and the doubts give its result. These values have no lab check of their own.", "conventional_cell_by_method": {"r²SCAN": {"a_A": 3.9624, "c_A": 9.8338}, "PBEsol": {"a_A": 3.9483, "c_A": 9.7305}, "RPBE": {"a_A": 4.0302, "c_A": 10.0325}}, "primitive_cell_in_r²SCAN": {"vectors_A": [[3.9624, 0.0, 0.0], [-1.9812, 3.4316, 0.0], [0.0, 0.0, 9.8338]], "fractional_sites": [["Ca", 0.3333, 0.6667, 0.25], ["Ca", 0.6667, 0.3333, 0.75], ["Ni", 0.3333, 0.6667, 0.5382], ["Ni", 0.6667, 0.3333, 0.0382], ["Ni", 0.6667, 0.3333, 0.4618], ["Ni", 0.3333, 0.6667, 0.9618], ["Si", 0.0, 0.0, 0.0], ["Si", 0.0, 0.0, 0.5]]}, "by_method": {"r²SCAN": {"rho_lambda_1e-16_ohm_m2": {"along a": 7.33, "along c": 35.9, "mean": 9.98}, "ballistic_conductance_1e15_S_m2": {"(0001)": 0.328, "(10-10)": 0.914, "(11-20)": 0.901, "(10-11)": 0.87, "mean over all planes": 0.751}, "area_of_both_spins_per_A2": 30.6, "mean_speed_1e5_m_s": 6.35, "states_per_eV_and_atom": 0.538}, "PBEsol": {"rho_lambda_1e-16_ohm_m2": {"along a": 7.15, "along c": 31.6, "mean": 9.63}, "ballistic_conductance_1e15_S_m2": {"(0001)": 0.358, "(10-10)": 0.944, "(11-20)": 0.924, "(10-11)": 0.9, "mean over all planes": 0.779}, "area_of_both_spins_per_A2": 31.8, "mean_speed_1e5_m_s": 6.15, "states_per_eV_and_atom": 0.569}, "RPBE": {"rho_lambda_1e-16_ohm_m2": {"along a": 7.49, "along c": 35.2, "mean": 10.2}, "ballistic_conductance_1e15_S_m2": {"(0001)": 0.327, "(10-10)": 0.899, "(11-20)": 0.878, "(10-11)": 0.857, "mean over all planes": 0.739}, "area_of_both_spins_per_A2": 30.1, "mean_speed_1e5_m_s": 5.9, "states_per_eV_and_atom": 0.604}, "r²SCAN with spin–orbit coupling": {"rho_lambda_1e-16_ohm_m2": {"along a": 7.49, "along c": 36.1, "mean": 10.2}, "ballistic_conductance_1e15_S_m2": {"(0001)": 0.319, "(10-10)": 0.894, "(11-20)": 0.883, "(10-11)": 0.852, "mean over all planes": 0.737}, "area_of_both_spins_per_A2": 30.0, "mean_speed_1e5_m_s": 6.28, "states_per_eV_and_atom": 0.539}, "LAK": {"rho_lambda_1e-16_ohm_m2": {"along a": 7.55, "along c": 34.7, "mean": 10.2}, "ballistic_conductance_1e15_S_m2": {"(0001)": 0.332, "(10-10)": 0.887, "(11-20)": 0.88, "(10-11)": 0.846, "mean over all planes": 0.735}, "area_of_both_spins_per_A2": 29.9, "mean_speed_1e5_m_s": 6.19, "states_per_eV_and_atom": 0.543}, "TASK": {"rho_lambda_1e-16_ohm_m2": {"along a": 7.16, "along c": 43.0, "mean": 9.91}, "ballistic_conductance_1e15_S_m2": {"(0001)": 0.299, "(10-10)": 0.928, "(11-20)": 0.918, "(10-11)": 0.882, "mean over all planes": 0.757}, "area_of_both_spins_per_A2": 30.9, "mean_speed_1e5_m_s": 6.79, "states_per_eV_and_atom": 0.504}, "HSE06": {"rho_lambda_1e-16_ohm_m2": {"along a": 7.78, "along c": 30.3, "mean": 10.3}, "ballistic_conductance_1e15_S_m2": {"(0001)": 0.352, "(10-10)": 0.868, "(11-20)": 0.859, "(10-11)": 0.829, "mean over all planes": 0.725}, "area_of_both_spins_per_A2": 29.6, "mean_speed_1e5_m_s": 8.03, "states_per_eV_and_atom": 0.411}}, "mean_rho_lambda": {"range_across_methods_as_percent_of_their_mean": 7.1, "over_copper's_in_the_same_functional": {"r²SCAN": 1.52, "PBEsol": 1.48, "RPBE": 1.47, "r²SCAN with spin–orbit coupling": 1.55, "LAK": 1.55, "TASK": 1.51, "HSE06": 1.57}}, "sheets_in_r²SCAN_at_0_K_with_at_least_1_percent_of_the_area": [{"copies": 1, "form": "open", "percent_of_the_area": 71.0, "mean_speed_1e5_m_s": 5.84}, {"copies": 1, "form": "open", "percent_of_the_area": 25.0, "mean_speed_1e5_m_s": 7.98}, {"copies": 6, "form": "closed, around holes", "percent_of_the_area": 3.5, "mean_speed_1e5_m_s": 4.17}], "percent_of_the_projected_states_within_0.1_eV_of_the_Fermi_level_in_r²SCAN": {"Ca s": 5, "Ca p": 2, "Ca d": 5, "Ni s": 11, "Ni p": 6, "Ni d": 48, "Si s": 1, "Si p": 22, "Si d": 1}, "notes_on_the_results": {"doubts": ["In HSE06 the program warned of a possible lower state, with a gap or unpaired spins, though true metals can get that warning too. A search of the primitive cell found none."]}, "run_times": ["r²SCAN relaxation of the crystal, with a search for lower electronic states, in the DFT code (8 atoms): 128 s on 32 vCPUs (Intel Xeon).", "PBEsol relaxation of the crystal, with a search for lower electronic states, in the DFT code (8 atoms): 42 s on 32 vCPUs (AMD EPYC).", "RPBE relaxation of the crystal, with a search for lower electronic states, in the DFT code (8 atoms): 75 s on 32 vCPUs (AMD EPYC 9755).", "r²SCAN Fermi surface, in the DFT code (8 atoms): 36 s on 16 vCPUs (Intel Xeon).", "PBEsol Fermi surface, in the DFT code (8 atoms): 17 s on 16 vCPUs (AMD EPYC 9755).", "RPBE Fermi surface, in the DFT code (8 atoms): 10 s on 16 vCPUs (AMD EPYC).", "r²SCAN with spin–orbit coupling Fermi surface, in the DFT code (8 atoms): 79 s on 16 vCPUs (Intel Xeon).", "LAK Fermi surface, in the DFT code (8 atoms): 41 s on 16 vCPUs (Intel Xeon).", "TASK Fermi surface, in the DFT code (8 atoms): 18 s on 16 vCPUs (AMD EPYC 9755).", "HSE06 Fermi surface, in the DFT code (8 atoms): 109 s on 16 vCPUs (Intel Xeon).", "HSE06 Fermi surface after a search for lower electronic states, in the DFT code (8 atoms): 371 s on 16 vCPUs (Intel Xeon 6975P-C)."]}